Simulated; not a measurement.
{"series": "Adsorption of thiophene on TiN(111)", "what_changes": "how the surface is ended", "about": "These values are gathered from the members' own records, and the series may have further members that aren't given here. A pair of members is compared in the methods that have both. The methods disagree on it if two put it in opposite orders, each by more than any stated margin, and it's otherwise too close to tell if one is within that margin. Signs are counted likewise. A percentage is null where the mean size is within the margin. Agreement between methods doesn't show that they're right.", "quantities": [{"quantity": "adsorption energy, in eV", "methods_and_checks": ["Plane-wave PAW DFT, with one adsorbate in a periodic slab's cell. A learned potential proposed the poses, r²SCAN+rVV10 relaxed the best, and the other functionals took its lowest structure, which they relaxed again on metals and left as it was elsewhere, so another form may be lower in them. Each value is for the lowest structure found in which the adsorbate stays whole, counted from the clean slab and the free adsorbate, and is negative for binding. A member that reacted in every start, or in effect in its lowest structure, is missing. Reactions weren't searched for and no barrier was calculated, so a member with no remark on a lower product may be only metastable too. Members can also differ in their cell, as each one's coverage shows, and unlike surfaces in their slab's thickness and in how fully they're ended."], "members": [{"member": "TiN(111), with a full layer of NH in the places of the next N", "note": "1.1 per nm²; no bond to the surface; its class is unchecked against measurements", "r²SCAN+rVV10": -0.42, "rev-vdW-DF2": -0.37, "vdW-DF2": -0.39}, {"member": "TiN(111), with a full layer of O in the places of the next N", "note": "1.1 per nm²; no bond to the surface; its class is unchecked against measurements", "r²SCAN+rVV10": -0.48, "rev-vdW-DF2": -0.41, "vdW-DF2": -0.43}, {"member": "TiN(111), with a full layer of O in the places of the next N, and H on one O in three", "note": "1.1 per nm²; no bond to the surface; its class is unchecked against measurements", "r²SCAN+rVV10": -0.53, "rev-vdW-DF2": -0.47, "vdW-DF2": -0.45}], "agreement": {"margin": 0.05, "all methods": {"on_each_member's_sign": {"agree": 3, "disagree": 0}, "on_each_pair's_order": {"agree": 1, "disagree": 0, "too_close_to_tell": 2}}, "rev-vdW-DF2 against r²SCAN+rVV10": {"on_each_member's_sign": {"agree": 3, "disagree": 0}, "on_each_pair's_order": {"agree": 1, "disagree": 0, "too_close_to_tell": 2}, "mean_difference": 0.06, "mean_absolute_difference_as_percent_of_the_mean_size": 12.6, "mean_absolute_difference_in_changes_between_members_as_percent_of_their_mean_size": 18.2}, "vdW-DF2 against r²SCAN+rVV10": {"on_each_member's_sign": {"agree": 3, "disagree": 0}, "on_each_pair's_order": {"agree": 1, "disagree": 0, "too_close_to_tell": 2}, "mean_difference": 0.0533, "mean_absolute_difference_as_percent_of_the_mean_size": 11.2, "mean_absolute_difference_in_changes_between_members_as_percent_of_their_mean_size": 45.5}}}]}